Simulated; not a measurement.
{"material": "P6₃/mmc MoS₂(0001) on P2₁/m V₂O₅(001)", "family": "junctions of semiconductors and insulators", "design": {"substrate": "V2O5", "film": "MoS2", "fit": 1}, "method": "One abrupt interface between two stoichiometric slabs in vacuum, at 0 K, with the film strained to the substrate. Indices are on the axes of each space group's standard setting. Each crystal was relaxed beforehand in r²SCAN+rVV10 in VASP. The learned potential PET-MAD ranked its faces and endings, and with D3 chose the arrangement, and but for magnetic metals and some other magnets set the film's thinning and inner displacements and each slab's far face, which DFT holds as they are. r²SCAN+rVV10 in our DFT code (PAW, 480 eV, dipole correction) relaxed up to 6 Å on each side of the interface, and the same atoms of each slab alone, for up to three pairs of endings. The values are those of the pair with the highest work of separation less the cost of its two cuts, which is the potential's less what the bare slabs gain in DFT. Band edges are those of the unstrained bulk crystals in HSE06, plus any spin–orbit shift from r²SCAN in VASP, lined up by the atoms' potentials in each slab's middle, and followed to the interface along any field there.", "check_against_measurements": {"summary": "The valence offsets were compared with published measurements on 103 pairs, whatever face was measured, and the conduction offsets on 40, many of them derived from measured gaps. They were 0.91 and 0.93 eV off (root mean square). Half of the valence offsets were within 0.38 eV, but 19 missed by over 1 eV, and the worst by 3.9 eV. Sorted afterwards, those with a face that is said to be made neutral by a partly filled plane, or with a warning of a field, did no better than predicting no change, and those with a gap of over 6 eV were about 1.2 eV off. The work and the dipole are unchecked. About a fifth of the library was added after this comparison: most of its magnets, ordered alloys and semimetals, every crystal of over 24 atoms, and those with Pr, Nd or a noble gas.", "properties": {"valence offset": {"bar": "missed, with a mean error in a change of 0.92 eV, against a bar of 0.35 and 1.76 for predicting no change", "least_change_taken_as_resolved": "0.95 eV"}, "conduction offset": {"bar": "missed, with a mean error in a change of 0.70 eV, against a bar of 0.35 and 1.42 for predicting no change", "least_change_taken_as_resolved": "0.95 eV"}}}, "warnings": ["Nothing tests how far the two crystals would react in time, or whether this interface could be grown. Other faces, endings or oxygen contents can give very different values."], "caution": "Some of these results are doubtful; see the notes after them.", "substrate": {"formula": "V2O5", "space_group": "P2_1/m", "lattice_lengths_A": [6.248, 3.549, 6.996], "face": "(001)", "cells_in_the_ending": 1, "outer_planes_before_relaxing": "O, VO at 1.5 Å, O₂ at 2.2 Å, V at 2.8 Å", "on_the_relaxed_bare_face": "each element's outermost atom lies at a depth of 0.0 Å for O and 1.5 Å for V", "hse06_gap_eV": 2.83, "r2scan_rvv10_gap_without_spin_orbit_coupling_eV": 1.75, "spin_orbit_coupling_included": false, "bare_ionisation_energy_eV": 9.77, "bare_electron_affinity_eV": 6.94}, "film": {"formula": "MoS2", "space_group": "P6_3/mmc", "lattice_lengths_A": [3.175, 3.175, 12.402], "face": "(0001)", "cells_in_the_ending": 1, "outer_planes_before_relaxing": "S, Mo at 1.6 Å", "on_the_relaxed_bare_face": "each element's outermost atom lies at a depth of 0.0 Å for S and 1.6 Å for Mo", "note": "The lattice lengths are the unstrained crystal's, and the bare levels the strained film's.", "hse06_gap_eV": 1.45, "r2scan_rvv10_gap_without_spin_orbit_coupling_eV": 1.01, "spin_orbit_coupling_included": true, "bare_ionisation_energy_eV": 5.61, "bare_electron_affinity_eV": 4.16}, "fit": "8 cells of MoS₂(0001) on 3 of V₂O₅(001), with [11-20] along [100], in 66.5 Å² and 222 atoms; the film is strained by −1.6% and −3.2% in the plane and +1.7% along its normal", "values": {"valence_offset_eV": 2.53, "conduction_offset_eV": 1.15, "work_of_separation_J_per_m2": 0.21, "shortest_distance_across_A": 2.89, "interface_dipole_eV": -1.63, "alignment": "staggered (type II), with the lower conduction edge in V₂O₅ and the higher valence edge in MoS₂"}, "standard_errors": {"valence_offset_eV": 0.2, "conduction_offset_eV": 0.2, "interface_dipole_eV": 0.2}, "definitions": {"valence_offset_eV": "The film's valence edge less the substrate's.", "conduction_offset_eV": "The film's conduction edge less the substrate's.", "work_of_separation_J_per_m2": "The energy to part the interface into two relaxed slabs, with the film still strained.", "shortest_distance_across_A": "The shortest distance between an atom of the substrate and one of the film.", "interface_dipole_eV": "How far joining raises the film's levels against the substrate's, from where a common vacuum level puts them.", "standard_errors": "Rough allowances for tied endings, a field in a slab, charge in r²SCAN's bands or a semimetal's gap on the k-mesh. They aren't statistical, and leave out the method's own error."}, "search": ["the learned potential PET-MAD, with D3's dispersion, relaxed 32 placings, and has a work of separation of 0.37 J/m² for this one", "V₂O₅ ends, before relaxing and in one cell of its face, in O, VO at 1.5 Å, O₂ at 2.2 Å, V at 2.8 Å", "MoS₂ ends, before relaxing and in one cell of its face, in S, Mo at 1.6 Å"], "other_endings": [], "bonding": "shortest distance across 2.89 Å (S–O, the film's atom first); contacts within 1.17 times their covalent radii and 0.7 Å of both atoms' shortest: none", "structure": {"cell_A": [[0.0, 6.248, 0.0], [-10.647, 0.0, 0.0], [0.0, 0.0, 60.48]], "symbols": "O O V O O V O O V O O V O O O O V O O V O O V O O V O O O O V O O V O O V O O V O O O O V O O V O O V O O V O O O O V O O V O O V O O V O O O O V O O V O O V O O V O O O O V O O V O O V O O V O O O O V O O V O O V O O V O O O O V O O V O O V O O V O O S Mo S S Mo S S Mo S S Mo S S Mo S S Mo S S Mo S S Mo S S Mo S S Mo S S Mo S S Mo S S Mo S S Mo S S Mo S S Mo S S Mo S S Mo S S Mo S S Mo S S Mo S S Mo S S Mo S S Mo S S Mo S S Mo S S Mo S S Mo S S Mo S S Mo S S Mo S S Mo S", "substrate_atoms": 126, "positions_from_the_learned_potential_A": [[-4.43, 1.88, 7.53], [-4.44, 5.88, 8.91], [-4.43, 1.48, 9.04], [-6.21, 1.51, 9.65], [-4.44, 3.38, 9.78], [-4.44, 4.91, 10.33], [-6.21, 5.21, 10.79], [-4.44, 0.82, 11.28], [-6.21, 1.13, 11.72], [-6.21, 2.66, 12.25], [-4.44, 4.53, 12.42], [-6.21, 4.57, 13.03], [-6.21, 0.15, 13.15], [-4.44, 1.95, 14.52], [-6.21, 4.15, 14.53], [-4.44, 5.95, 15.9], [-4.44, 1.55, 16.05], [-6.21, 1.56, 16.65], [-4.44, 3.43, 16.8], [-4.44, 4.97, 17.33], [-6.21, 5.29, 17.8], [-4.44, 0.85, 18.25], [-6.21, 1.16, 18.72], [-6.21, 2.71, 19.25], [-4.44, 4.58, 19.4], [-6.21, 4.58, 20.0], [-6.21, 0.19, 20.15], [-4.44, 1.99, 21.52], [-6.21, 4.18, 21.53], [-4.43, 6.02, 22.91], [-4.44, 1.61, 23.03], [-6.21, 1.63, 23.65], [-4.43, 3.5, 23.79], [-4.43, 5.03, 24.32], [-6.21, 5.34, 24.79], [-4.43, 0.97, 25.27], [-6.21, 1.28, 25.69], [-6.21, 2.8, 26.25], [-4.44, 4.68, 26.37], [-6.21, 4.74, 26.98], [-6.2, 0.3, 27.15], [-6.14, 4.31, 28.49], [-0.88, 1.88, 7.53], [-0.89, 5.88, 8.91], [-0.89, 1.48, 9.04], [-2.66, 1.51, 9.65], [-0.89, 3.38, 9.78], [-0.89, 4.91, 10.33], [-2.66, 5.21, 10.79], [-0.89, 0.82, 11.28], [-2.67, 1.13, 11.72], [-2.66, 2.66, 12.25], [-0.89, 4.53, 12.42], [-2.66, 4.57, 13.03], [-2.66, 0.15, 13.15], [-0.89, 1.95, 14.52], [-2.66, 4.15, 14.53], [-0.89, 5.95, 15.9], [-0.89, 1.55, 16.05], [-2.66, 1.56, 16.65], [-0.89, 3.43, 16.8], [-0.89, 4.97, 17.33], [-2.66, 5.29, 17.8], [-0.89, 0.85, 18.25], [-2.66, 1.16, 18.72], [-2.66, 2.71, 19.25], [-0.89, 4.58, 19.4], [-2.66, 4.58, 20.0], [-2.66, 0.19, 20.15], [-0.89, 1.99, 21.52], [-2.66, 4.18, 21.53], [-0.88, 6.02, 22.91], [-0.89, 1.61, 23.03], [-2.66, 1.63, 23.65], [-0.88, 3.5, 23.8], [-0.89, 5.03, 24.33], [-2.66, 5.34, 24.79], [-0.88, 0.95, 25.28], [-2.66, 1.28, 25.7], [-2.66, 2.8, 26.25], [-0.89, 4.66, 26.42], [-2.68, 4.73, 26.98], [-2.66, 0.3, 27.15], [-2.76, 4.3, 28.49], [-7.98, 1.88, 7.53], [-7.99, 5.88, 8.91], [-7.98, 1.48, 9.04], [-9.76, 1.51, 9.65], [-7.99, 3.38, 9.78], [-7.99, 4.91, 10.33], [-9.76, 5.21, 10.79], [-7.99, 0.82, 11.28], [-9.76, 1.13, 11.72], [-9.76, 2.66, 12.25], [-7.99, 4.53, 12.42], [-9.76, 4.57, 13.03], [-9.76, 0.15, 13.15], [-7.99, 1.95, 14.52], [-9.76, 4.15, 14.53], [-7.99, 5.95, 15.9], [-7.99, 1.55, 16.05], [-9.76, 1.56, 16.65], [-7.99, 3.43, 16.8], [-7.99, 4.97, 17.33], [-9.76, 5.29, 17.8], [-7.99, 0.85, 18.25], [-9.76, 1.16, 18.72], [-9.76, 2.71, 19.25], [-7.99, 4.58, 19.4], [-9.76, 4.58, 20.0], [-9.76, 0.19, 20.15], [-7.99, 1.99, 21.52], [-9.76, 4.18, 21.53], [-7.99, 6.02, 22.91], [-7.99, 1.61, 23.03], [-9.76, 1.63, 23.65], [-7.99, 3.5, 23.8], [-7.98, 5.03, 24.33], [-9.76, 5.34, 24.81], [-7.98, 0.96, 25.28], [-9.76, 1.25, 25.71], [-9.76, 2.78, 26.25], [-7.98, 4.66, 26.41], [-9.77, 4.7, 26.99], [-9.75, 0.27, 27.17], [-9.76, 4.21, 28.49], [-5.3, 3.74, 52.95], [-4.42, 2.17, 51.37], [-5.3, 3.74, 49.79], [-4.43, 2.18, 46.75], [-5.31, 3.74, 45.17], [-4.43, 2.18, 43.59], [-5.31, 3.74, 40.44], [-4.43, 2.18, 38.86], [-5.31, 3.74, 37.28], [-4.46, 2.18, 34.24], [-5.34, 3.74, 32.66], [-4.45, 2.18, 31.07], [-2.64, 2.18, 52.95], [-1.75, 0.61, 51.37], [-2.64, 2.18, 49.79], [-1.76, 0.61, 46.75], [-2.65, 2.18, 45.17], [-1.77, 0.61, 43.59], [-2.65, 2.18, 40.44], [-1.77, 0.62, 38.86], [-2.65, 2.18, 37.28], [-1.8, 0.62, 34.25], [-2.67, 2.18, 32.67], [-1.77, 0.62, 31.09], [-5.3, 0.61, 52.95], [-4.42, 5.3, 51.37], [-5.3, 0.61, 49.79], [-4.43, 5.3, 46.75], [-5.31, 0.61, 45.17], [-4.43, 5.3, 43.59], [-5.31, 0.62, 40.44], [-4.43, 5.3, 38.86], [-5.31, 0.62, 37.28], [-4.46, 5.31, 34.23], [-5.33, 0.62, 32.66], [-4.45, 5.31, 31.07], [-2.64, 5.3, 52.95], [-1.75, 3.74, 51.37], [-2.64, 5.3, 49.79], [-1.76, 3.74, 46.75], [-2.65, 5.3, 45.17], [-1.77, 3.74, 43.59], [-2.65, 5.3, 40.44], [-1.77, 3.74, 38.86], [-2.65, 5.3, 37.28], [-1.8, 3.74, 34.25], [-2.67, 5.31, 32.66], [-1.76, 3.74, 31.11], [-10.62, 3.74, 52.95], [-9.74, 2.17, 51.37], [-10.62, 3.74, 49.79], [-9.75, 2.18, 46.75], [-10.63, 3.74, 45.17], [-9.75, 2.18, 43.59], [-10.64, 3.74, 40.44], [-9.75, 2.18, 38.86], [-10.64, 3.74, 37.28], [-9.77, 2.18, 34.27], [-10.64, 3.74, 32.69], [-9.77, 2.18, 31.11], [-7.96, 2.18, 52.95], [-7.08, 0.61, 51.37], [-7.96, 2.18, 49.79], [-7.09, 0.61, 46.75], [-7.97, 2.18, 45.17], [-7.09, 0.61, 43.59], [-7.97, 2.18, 40.44], [-7.09, 0.62, 38.86], [-7.97, 2.18, 37.28], [-7.1, 0.62, 34.25], [-8.0, 2.17, 32.69], [-7.12, 0.62, 31.09], [-10.62, 0.61, 52.95], [-9.74, 5.3, 51.37], [-10.62, 0.61, 49.79], [-9.75, 5.3, 46.75], [-10.63, 0.61, 45.17], [-9.75, 5.3, 43.59], [-10.64, 0.62, 40.44], [-9.75, 5.3, 38.86], [-10.64, 0.62, 37.28], [-9.77, 5.32, 34.27], [-0.01, 0.63, 32.69], [-9.77, 5.33, 31.12], [-7.96, 5.3, 52.95], [-7.08, 3.74, 51.37], [-7.96, 5.3, 49.79], [-7.09, 3.74, 46.75], [-7.97, 5.3, 45.17], [-7.09, 3.74, 43.59], [-7.97, 5.3, 40.44], [-7.09, 3.74, 38.86], [-7.97, 5.3, 37.28], [-7.11, 3.74, 34.26], [-7.99, 5.31, 32.69], [-7.14, 3.73, 31.11]], "relaxed_positions_A": [[-4.43, 1.88, 7.53], [-4.44, 5.88, 8.91], [-4.43, 1.48, 9.04], [-6.21, 1.51, 9.65], [-4.44, 3.38, 9.78], [-4.44, 4.91, 10.33], [-6.21, 5.21, 10.79], [-4.44, 0.82, 11.28], [-6.21, 1.13, 11.72], [-6.21, 2.66, 12.25], [-4.44, 4.53, 12.42], [-6.21, 4.57, 13.03], [-6.21, 0.15, 13.15], [-4.44, 1.95, 14.52], [-6.21, 4.15, 14.53], [-4.44, 5.95, 15.9], [-4.44, 1.55, 16.05], [-6.21, 1.56, 16.65], [-4.44, 3.43, 16.8], [-4.44, 4.97, 17.33], [-6.21, 5.29, 17.8], [-4.44, 0.85, 18.25], [-6.21, 1.16, 18.72], [-6.21, 2.71, 19.25], [-4.44, 4.58, 19.4], [-6.21, 4.58, 20.0], [-6.21, 0.19, 20.15], [-4.44, 1.99, 21.52], [-6.21, 4.18, 21.53], [-4.44, 6.01, 22.89], [-4.44, 1.61, 23.03], [-6.21, 1.62, 23.63], [-4.44, 3.49, 23.78], [-4.44, 5.03, 24.31], [-6.21, 5.34, 24.79], [-4.44, 0.93, 25.24], [-6.21, 1.24, 25.7], [-6.21, 2.77, 26.25], [-4.44, 4.65, 26.36], [-6.2, 4.68, 26.98], [-6.2, 0.27, 27.14], [-6.13, 4.25, 28.48], [-0.88, 1.88, 7.53], [-0.89, 5.88, 8.91], [-0.89, 1.48, 9.04], [-2.66, 1.51, 9.65], [-0.89, 3.38, 9.78], [-0.89, 4.91, 10.33], [-2.66, 5.21, 10.79], [-0.89, 0.82, 11.28], [-2.67, 1.13, 11.72], [-2.66, 2.66, 12.25], [-0.89, 4.53, 12.42], [-2.66, 4.57, 13.03], [-2.66, 0.15, 13.15], [-0.89, 1.95, 14.52], [-2.66, 4.15, 14.53], [-0.89, 5.95, 15.9], [-0.89, 1.55, 16.05], [-2.66, 1.56, 16.65], [-0.89, 3.43, 16.8], [-0.89, 4.97, 17.33], [-2.66, 5.29, 17.8], [-0.89, 0.85, 18.25], [-2.66, 1.16, 18.72], [-2.66, 2.71, 19.25], [-0.89, 4.58, 19.4], [-2.66, 4.58, 20.0], [-2.66, 0.19, 20.15], [-0.89, 1.99, 21.52], [-2.66, 4.18, 21.53], [-0.88, 6.0, 22.9], [-0.88, 1.61, 23.03], [-2.66, 1.62, 23.63], [-0.88, 3.49, 23.79], [-0.89, 5.03, 24.32], [-2.66, 5.34, 24.79], [-0.89, 0.92, 25.25], [-2.66, 1.24, 25.7], [-2.66, 2.77, 26.25], [-0.89, 4.64, 26.41], [-2.67, 4.68, 26.98], [-2.67, 0.27, 27.14], [-2.74, 4.25, 28.48], [-7.98, 1.88, 7.53], [-7.99, 5.88, 8.91], [-7.98, 1.48, 9.04], [-9.76, 1.51, 9.65], [-7.99, 3.38, 9.78], [-7.99, 4.91, 10.33], [-9.76, 5.21, 10.79], [-7.99, 0.82, 11.28], [-9.76, 1.13, 11.72], [-9.76, 2.66, 12.25], [-7.99, 4.53, 12.42], [-9.76, 4.57, 13.03], [-9.76, 0.15, 13.15], [-7.99, 1.95, 14.52], [-9.76, 4.15, 14.53], [-7.99, 5.95, 15.9], [-7.99, 1.55, 16.05], [-9.76, 1.56, 16.65], [-7.99, 3.43, 16.8], [-7.99, 4.97, 17.33], [-9.76, 5.29, 17.8], [-7.99, 0.85, 18.25], [-9.76, 1.16, 18.72], [-9.76, 2.71, 19.25], [-7.99, 4.58, 19.4], [-9.76, 4.58, 20.0], [-9.76, 0.19, 20.15], [-7.99, 1.99, 21.52], [-9.76, 4.18, 21.53], [-7.99, 6.0, 22.9], [-7.99, 1.61, 23.03], [-9.76, 1.62, 23.64], [-7.99, 3.49, 23.79], [-7.99, 5.03, 24.32], [-9.76, 5.34, 24.8], [-7.99, 0.92, 25.25], [-9.76, 1.22, 25.72], [-9.76, 2.76, 26.25], [-7.98, 4.64, 26.41], [-9.76, 4.65, 26.99], [-9.76, 0.25, 27.16], [-9.76, 4.18, 28.49], [-5.31, 3.74, 53.05], [-4.43, 2.18, 51.48], [-5.31, 3.74, 49.9], [-4.44, 2.18, 46.85], [-5.32, 3.74, 45.27], [-4.44, 2.18, 43.7], [-5.32, 3.75, 40.55], [-4.44, 2.18, 38.97], [-5.32, 3.75, 37.39], [-4.45, 2.18, 34.28], [-5.33, 3.74, 32.71], [-4.45, 2.18, 31.12], [-2.65, 2.18, 53.05], [-1.76, 0.62, 51.48], [-2.64, 2.18, 49.9], [-1.77, 0.62, 46.85], [-2.66, 2.18, 45.27], [-1.78, 0.62, 43.7], [-2.66, 2.18, 40.55], [-1.78, 0.62, 38.97], [-2.66, 2.18, 37.39], [-1.8, 0.62, 34.3], [-2.67, 2.18, 32.71], [-1.78, 0.62, 31.13], [-5.31, 0.62, 53.05], [-4.43, 5.3, 51.48], [-5.31, 0.62, 49.9], [-4.44, 5.3, 46.85], [-5.32, 0.62, 45.27], [-4.44, 5.31, 43.7], [-5.32, 0.62, 40.55], [-4.44, 5.31, 38.97], [-5.32, 0.62, 37.39], [-4.45, 5.31, 34.29], [-5.33, 0.62, 32.71], [-4.45, 5.31, 31.13], [-2.65, 5.3, 53.05], [-1.76, 3.74, 51.48], [-2.64, 5.3, 49.9], [-1.77, 3.74, 46.85], [-2.66, 5.3, 45.27], [-1.78, 3.74, 43.7], [-2.66, 5.31, 40.55], [-1.78, 3.75, 38.97], [-2.66, 5.31, 37.39], [-1.79, 3.74, 34.3], [-2.67, 5.3, 32.71], [-1.76, 3.74, 31.15], [-10.63, 3.74, 53.05], [-9.75, 2.18, 51.48], [-10.63, 3.74, 49.9], [-9.76, 2.18, 46.85], [-10.64, 3.74, 45.27], [-9.76, 2.18, 43.7], [-10.65, 3.75, 40.55], [-9.76, 2.18, 38.97], [-10.65, 3.75, 37.39], [-9.77, 2.18, 34.32], [-10.65, 3.75, 32.74], [-9.77, 2.18, 31.15], [-7.97, 2.18, 53.05], [-7.09, 0.62, 51.48], [-7.97, 2.18, 49.9], [-7.1, 0.62, 46.85], [-7.98, 2.18, 45.27], [-7.1, 0.62, 43.7], [-7.98, 2.18, 40.55], [-7.1, 0.62, 38.97], [-7.98, 2.18, 37.39], [-7.1, 0.62, 34.3], [-7.99, 2.18, 32.73], [-7.12, 0.62, 31.14], [-10.63, 0.62, 53.05], [-9.75, 5.3, 51.48], [-10.63, 0.62, 49.9], [-9.76, 5.3, 46.85], [-10.64, 0.62, 45.27], [-9.76, 5.31, 43.7], [-10.65, 0.62, 40.55], [-9.76, 5.31, 38.97], [-10.65, 0.62, 37.39], [-9.77, 5.31, 34.32], [-0.01, 0.63, 32.74], [-9.77, 5.32, 31.17], [-7.97, 5.3, 53.05], [-7.09, 3.74, 51.48], [-7.97, 5.3, 49.9], [-7.1, 3.74, 46.85], [-7.98, 5.3, 45.27], [-7.1, 3.74, 43.7], [-7.98, 5.31, 40.55], [-7.1, 3.75, 38.97], [-7.98, 5.31, 37.39], [-7.1, 3.74, 34.3], [-7.99, 5.31, 32.73], [-7.13, 3.74, 31.16]], "largest_force_eV_per_A": 0.027}, "notes_on_the_results": {"warnings": ["In r²SCAN's narrower gaps the two crystals' bands overlap, so charge that passes between them may make the offsets too small."]}, "run_times": ["structure search with the learned potential PET-MAD and D3 (222 atoms): 528 s on 16 vCPUs (AMD EPYC).", "r²SCAN+rVV10 potentials and edges of a bulk crystal in our DFT code, 2 runs (6 to 14 atoms): 5 to 6 s each on 16 vCPUs (AMD EPYC, Intel Xeon).", "HSE06 band edges of a bulk crystal in our DFT code, 2 runs (6 to 14 atoms): 6 to 11 s each on 16 vCPUs (AMD EPYC).", "r²SCAN+rVV10 relaxation of a slab in our DFT code, 3 runs (96 to 222 atoms): 36 to 930 s each on 16 vCPUs (AMD EPYC).", "r²SCAN+rVV10 single point of a slab in our DFT code, 3 runs (96 to 222 atoms): 52 to 290 s each on 16 vCPUs (AMD EPYC, Intel Xeon)."]}